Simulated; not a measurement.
{"subject": "Diffusion of O along the (10-11)[1-210] symmetric tilt boundary of Ru (hcp)", "series": ["Solutes and the host's own atoms diffusing along the (10-11)[1-210] symmetric tilt boundary of Ru (hcp), in which the moving element changes", "Diffusion of O along grain boundaries of Ru (hcp), in which the boundary changes", "Diffusion of O along the (10-11)[1-210] symmetric tilt boundary of metals, in which the host changes"], "method": "Plane-wave PAW r²SCAN, at a cutoff of 540 eV, with no spin–orbit coupling, zero-point energy, tunnelling or entropy. The periodic cell has 140 sites and one defect, 8.3 Å from its images. Its size is fixed, as are the atoms at its second boundary, 14.4 Å away. The perfect crystal's cell has 96 sites, and meshes that are about as dense. A learned potential proposed the defect's forms and the hops between them, some of several atoms at once, within about 4.5 Å of the boundary. An optimiser of ours then relaxed on r²SCAN's forces the forms that might be lowest, and the forms and saddles of the lowest routes, aiming at 0.03 eV/Å, on 6 k-points and with a Gaussian smearing of 0.25 eV. Those runs had no spin. Hops in which atoms pass from site to site in a ring round the cell were left out. Each relaxed hop was traced from end to end, in steps that move no atom by more than about 1 Å, so a short one may have no points but its ends and its top. No frequencies were calculated. Each energy is a single point on 29 k-points, with a search for lower electronic states, extrapolated from a smearing of 0.15 eV. There the program solves a few k-points and interpolates to the rest, and the search's trials take a coarser mesh. The other methods are such single points on r²SCAN's deciding structures, on 29 k-points, scaled to their own volume of Ru: PBEsol (510 eV, lengths × 0.9954) and RPBE (510 eV, lengths × 1.0116). Lengths, charges and moments are r²SCAN's. A route is a chain of hops that carries O on without end, at least partly along the named direction, and its migration barrier is its highest point over that defect's lowest form. Each activation energy counts from the lowest state in its own cell, so where the boundary binds the mover it can have a higher one than the crystal and still carry more. An activation energy adds the cost of forming that defect from the lowest state of O in the same cell, with the host's atoms taken from or given to the perfect crystal. O was made to travel only as an interstitial.", "known_errors": "In random cases without a gap, a second search, twice as hard and on another potential, changed the easiest direction's value by 0.03 eV on average (2% of the mean value), and by over 0.1 eV in 4 of 32, and the other direction's by 0.02 eV on average (1% of the mean value), and by over 0.1 eV in 3 of 32. In tests, mostly of metals' grain boundaries, a new search in a cell of about twice the area changed the easiest direction's value by 0.15 eV on average (8% of the mean value), and by over 0.1 eV in 7 of 12, and the other direction's by 0.13 eV on average (6% of the mean value), and by over 0.1 eV in 3 of 11. One ordered boundary or interface at 0 K isn't a real one, which is more disordered and has many routes.", "lab_check": "This sort missed its lab check, of activation energies in metals. Differences between guests in one metal were off by 0.41 eV, or 148% of their measured size. Differences between metals' self-diffusion were off by 0.50 eV, or 54% of their measured size. Most guests' measurements are of the triple product, which includes segregation, and were compared with the route's top over the guest in the perfect crystal. The median of three of our higher-energy boundaries stood for a polycrystal. Each was taken in its easiest direction, though a real polycrystal needs the harder ones too.", "clean_boundary": {"method": "r²SCAN", "crystal": "hcp", "disorientation_deg": 57.59, "energy_J_m2": 0.591, "excess_volume_A": 0.06, "work_of_separation_J_m2": 5.73, "roomiest_hole_radius_A": 1.89, "roomiest_hole_radius_in_the_bulk_A": 1.89, "repeat_in_coincidence_cells": 1, "found_by": "A search of 1,969 trials on interatomic potentials, ranked by the learned PET-MAD, varied the grains' slide, the boundary's number of atoms and its repeat, at the crystal's composition. r²SCAN relaxed the lowest candidates, and this is the lowest of those that ended soundly, or the simplest that ties with it."}, "in_the_perfect_crystal": [{"defect": "O on a site", "searched": {"PET-MAD": {"starts": 5, "forms": 1}, "r²SCAN": {"forms": 1}}, "forms": [{"form": "A", "O": {"neighbours_A": {"Ru": [1.97, 1.97, 1.97]}, "next_atom_beyond_those_A": 2.92, "Voronoi_volume_A3": 13.0, "from_the_nearest_Ru_site_A": 1.0, "Bader_charge_e": -0.89}, "over_the_lowest_form_eV": {"r²SCAN": 0.0}}], "lowest_form_over_the_lowest_state_of_O_here_eV": {"r²SCAN": 0.29, "PBEsol": 0.32, "RPBE": 0.17}}, {"defect": "O as an interstitial", "searched": {"PET-MAD": {"starts": 23, "forms": 2, "paths": 17}, "r²SCAN": {"forms": 2, "paths": 1, "further_tops_looked_at": 1}}, "forms": [{"form": "A", "O": {"neighbours_A": {"Ru": [1.87, 1.9, 1.91, 1.91]}, "next_atom_beyond_those_A": 2.8, "Voronoi_volume_A3": 9.8, "Bader_charge_e": -0.98}, "over_the_lowest_form_eV": {"r²SCAN": 0.0}}, {"form": "B", "O": {"neighbours_A": {"Ru": [1.97, 1.97, 1.97, 2.15, 2.15, 2.15]}, "next_atom_beyond_those_A": 3.27, "Voronoi_volume_A3": 8.8, "Bader_charge_e": -1.05}, "over_the_lowest_form_eV": {"r²SCAN": 0.46}}], "lowest_form_over_the_lowest_state_of_O_here_eV": {"r²SCAN": 0.0, "PBEsol": 0.0, "RPBE": 0.0}, "main_hops": [{"hop": 1, "between_forms": ["B", "B"], "atoms_that_move_A": [["O", 2.13]], "O_at_the_top": {"neighbours_A": {"Ru": [1.84, 1.84, 1.84]}, "next_atom_beyond_those_A": 2.68, "Voronoi_volume_A3": 9.6, "Bader_charge_e": -0.95}, "top_over_its_two_ends_eV": {"r²SCAN": [0.67, 0.67]}, "top_over_the_lowest_form_eV": {"r²SCAN": 1.13}}], "lowest_route_in_any_direction": {"hops_in_a_repeat": 2, "repeat_A": 4.26, "highest_hop": 1, "migration_barrier_eV": {"r²SCAN": 1.13, "PBEsol": 1.04, "RPBE": 0.99}}}], "at_the_boundary": [{"defect": "O on a site", "searched": {"PET-MAD": {"starts": 22, "forms": 6}, "r²SCAN": {"forms": 1}}, "forms": [{"form": "A", "O": {"height_A": 0.0, "neighbours_A": {"Ru": [1.97, 1.97, 2.18, 2.18]}, "next_atom_beyond_those_A": 2.89, "Voronoi_volume_A3": 12.3, "from_the_nearest_Ru_site_A": 0.93, "Bader_charge_e": -0.94}, "over_the_lowest_form_eV": {"r²SCAN": 0.0}}], "lowest_form_over_the_lowest_state_of_O_here_eV": {"r²SCAN": 0.4, "PBEsol": 0.43, "RPBE": 0.32}}, {"defect": "O as an interstitial", "searched": {"PET-MAD": {"starts": 62, "forms": 12, "paths": 168}, "r²SCAN": {"forms": 5, "paths": 5, "further_tops_looked_at": 7}}, "forms": [{"form": "A", "O": {"height_A": 1.03, "neighbours_A": {"Ru": [1.92, 1.95, 1.95, 1.96]}, "next_atom_beyond_those_A": 2.62, "Voronoi_volume_A3": 10.2, "Bader_charge_e": -0.99}, "over_the_lowest_form_eV": {"r²SCAN": 0.0}}, {"form": "B", "O": {"height_A": 1.49, "neighbours_A": {"Ru": [1.93, 2.05, 2.05, 2.09, 2.09]}, "next_atom_beyond_those_A": 2.61, "Voronoi_volume_A3": 9.6, "Bader_charge_e": -1.01}, "over_the_lowest_form_eV": {"r²SCAN": 0.16}}, {"form": "C", "O": {"height_A": 2.6, "neighbours_A": {"Ru": [1.91, 1.92, 1.92, 1.92]}, "next_atom_beyond_those_A": 2.86, "Voronoi_volume_A3": 10.0, "Bader_charge_e": -0.97}, "over_the_lowest_form_eV": {"r²SCAN": 0.5}}, {"form": "D", "O": {"height_A": 1.07, "neighbours_A": {"Ru": [1.92, 1.99, 1.99, 2.09, 2.09]}, "next_atom_beyond_those_A": 2.54, "Voronoi_volume_A3": 9.3, "Bader_charge_e": -1.02}, "over_the_lowest_form_eV": {"r²SCAN": 0.52}}, {"form": "E", "O": {"height_A": 3.07, "neighbours_A": {"Ru": [2.03, 2.03, 2.03, 2.1, 2.1, 2.16]}, "next_atom_beyond_those_A": 3.15, "Voronoi_volume_A3": 9.0, "Bader_charge_e": -1.06}, "over_the_lowest_form_eV": {"r²SCAN": 1.14}}], "lowest_form_over_the_lowest_state_of_O_here_eV": {"r²SCAN": 0.0, "PBEsol": 0.0, "RPBE": 0.0}, "main_hops": [{"hop": 1, "between_forms": ["D", "B"], "atoms_that_move_A": [["O", 1.19]], "O_at_the_top": {"height_A": 1.3, "neighbours_A": {"Ru": [1.9, 1.92, 1.92]}, "next_atom_beyond_those_A": 2.43, "Voronoi_volume_A3": 9.8, "Bader_charge_e": -0.97}, "top_over_its_two_ends_eV": {"r²SCAN": [0.28, 0.63]}, "top_over_the_lowest_form_eV": {"r²SCAN": 0.8}}, {"hop": 2, "between_forms": ["B", "A"], "atoms_that_move_A": [["O", 1.43]], "O_at_the_top": {"height_A": 1.3, "neighbours_A": {"Ru": [1.9, 1.91, 1.92]}, "next_atom_beyond_those_A": 2.49, "Voronoi_volume_A3": 10.1, "Bader_charge_e": -0.99}, "top_over_its_two_ends_eV": {"r²SCAN": [0.79, 0.95]}, "top_over_the_lowest_form_eV": {"r²SCAN": 0.95}}, {"hop": 3, "between_forms": ["E", "C"], "atoms_that_move_A": [["O", 1.53]], "O_at_the_top": {"height_A": 2.8, "neighbours_A": {"Ru": [1.88, 1.91, 1.92]}, "next_atom_beyond_those_A": 2.42, "Voronoi_volume_A3": 9.6, "Bader_charge_e": -0.99}, "top_over_its_two_ends_eV": {"r²SCAN": [0.63, 1.28]}, "top_over_the_lowest_form_eV": {"r²SCAN": 1.77}}, {"hop": 4, "between_forms": ["C", "D"], "atoms_that_move_A": [["O", 1.83]], "O_at_the_top": {"height_A": 1.82, "neighbours_A": {"Ru": [1.9, 1.9, 1.91]}, "next_atom_beyond_those_A": 2.3, "Voronoi_volume_A3": 9.6, "Bader_charge_e": -0.99}, "top_over_its_two_ends_eV": {"r²SCAN": [1.3, 1.28]}, "top_over_the_lowest_form_eV": {"r²SCAN": 1.8}}, {"hop": 5, "between_forms": ["B", "E"], "atoms_that_move_A": [["O", 2.72]], "O_at_the_top": {"height_A": 2.58, "neighbours_A": {"Ru": [1.85, 1.85, 1.85]}, "next_atom_beyond_those_A": 2.64, "Voronoi_volume_A3": 9.8, "Bader_charge_e": -0.95}, "top_over_its_two_ends_eV": {"r²SCAN": [1.71, 0.74]}, "top_over_the_lowest_form_eV": {"r²SCAN": 1.88}}], "lowest_route_along_[1-210]": {"hops_in_a_repeat": 2, "repeat_A": {"[1-210]": 2.7, "[10-1-2]": 0.0}, "highest_hop": 2, "migration_barrier_eV": {"r²SCAN": 0.95, "PBEsol": 0.91, "RPBE": 0.83}}, "lowest_route_along_[10-1-2]": {"hops_in_a_repeat": 4, "repeat_A": {"[1-210]": 1.35, "[10-1-2]": 4.86}, "highest_hop": 5, "migration_barrier_eV": {"r²SCAN": 1.88, "PBEsol": 1.81, "RPBE": 1.65}}}], "result": {"in the perfect crystal": {"carried_in_r²SCAN_by": "O as an interstitial", "activation_energy_eV": {"r²SCAN": 1.13, "PBEsol": 1.04, "RPBE": 0.99}}, "along [1-210]": {"carried_in_r²SCAN_by": "O as an interstitial", "activation_energy_eV": {"r²SCAN": 0.95, "PBEsol": 0.91, "RPBE": 0.83}}, "along [10-1-2]": {"carried_in_r²SCAN_by": "O as an interstitial", "activation_energy_eV": {"r²SCAN": 1.88, "PBEsol": 1.81, "RPBE": 1.65}}, "segregation_energy_eV_negative_if_bound": {"r²SCAN": -0.85, "PBEsol": -0.88, "RPBE": -0.77}, "easiest_top_over_the_lowest_state_in_the_perfect_crystal_eV": {"r²SCAN": 0.1, "PBEsol": 0.03, "RPBE": 0.06}, "easiest_direction_less_the_perfect_crystal_eV": {"r²SCAN": -0.19, "PBEsol": -0.13, "RPBE": -0.15}, "agreement": "The methods agree on the sign. In r²SCAN, PBEsol and RPBE the activation energy is lower along the boundary. They span 0.06 eV, or 32% of the largest.", "with_the_segregation_energy_counted": {"about": "That difference plus the segregation energy is the change in the activation energy of the flux of O, while it's dilute and in equilibrium with the perfect crystal. A strongly bound one soon fills its sites, and then gains less.", "easiest_direction_less_the_perfect_crystal_eV": {"r²SCAN": -1.03, "PBEsol": -1.01, "RPBE": -0.93}, "agreement": "The methods agree on the sign. In r²SCAN, PBEsol and RPBE that flux has a lower activation energy along the boundary. They span 0.10 eV, or 10% of the largest."}, "log10_rates": {"about": "The common logarithm of (kT/h) exp(−E/kT), per second, with that activation energy as E. The prefactor is assumed, and entropies and correlation are left out, so it may be off by a few powers of ten.", "at_100_C": {"easiest direction": {"r²SCAN": 0.1, "PBEsol": 0.6, "RPBE": 1.7, "spread": 1.6}, "perfect crystal": {"r²SCAN": -2.4, "PBEsol": -1.2, "RPBE": -0.5, "spread": 1.9}}, "at_400_C": {"easiest direction": {"r²SCAN": 6.0, "PBEsol": 6.3, "RPBE": 6.9, "spread": 0.9}, "perfect crystal": {"r²SCAN": 4.7, "PBEsol": 5.4, "RPBE": 5.7, "spread": 1.0}}}}, "structures": {"of": "O as an interstitial, at the boundary, relaxed in r²SCAN", "cell_A": [[6.7603, -4.8633, 0.0], [6.7603, 4.8633, 0.0], [0.0, 0.0, 28.8611]], "boundary_at_z_A": 14.43, "symbols": "Ru Ru Ru Ru Ru Ru Ru Ru Ru Ru Ru Ru Ru Ru Ru Ru Ru Ru Ru Ru Ru Ru Ru Ru Ru Ru Ru Ru Ru Ru Ru Ru Ru Ru Ru Ru Ru Ru Ru Ru Ru Ru Ru Ru Ru Ru Ru Ru Ru Ru Ru Ru Ru Ru Ru Ru Ru Ru Ru Ru Ru Ru Ru Ru Ru Ru Ru Ru Ru Ru Ru Ru Ru Ru Ru Ru Ru Ru Ru Ru Ru Ru Ru Ru Ru Ru Ru Ru Ru Ru Ru Ru Ru Ru Ru Ru Ru Ru Ru Ru Ru Ru Ru Ru Ru Ru Ru Ru Ru Ru Ru Ru Ru Ru Ru Ru Ru Ru Ru Ru Ru Ru Ru Ru Ru Ru Ru Ru Ru Ru Ru Ru Ru Ru Ru Ru Ru Ru Ru Ru O", "lowest_form_A": [[2.03, 2.2, 0.0], [0.68, 4.43, 0.0], [0.68, 0.77, 1.88], [0.68, 0.77, 26.98], [4.73, 2.2, 0.0], [3.38, 4.43, 0.0], [3.38, 0.77, 1.88], [3.38, 0.77, 26.98], [7.44, 2.2, 0.0], [6.08, 4.43, 0.0], [6.08, 0.77, 1.88], [6.08, 0.77, 26.98], [10.14, 2.2, 0.0], [8.79, 4.43, 0.0], [8.79, 0.77, 1.88], [8.79, 0.77, 26.98], [12.84, 2.2, 0.0], [11.49, 4.43, 0.0], [11.49, 0.77, 1.88], [11.49, 0.77, 26.98], [0.68, 3.35, 2.27], [2.03, 1.86, 3.97], [-0.68, 4.48, 4.29], [0.68, 2.99, 6.01], [2.03, 0.75, 6.35], [-0.68, 4.12, 8.05], [0.67, 1.88, 8.4], [2.04, 0.38, 10.11], [-0.68, 3.02, 10.42], [0.67, 1.34, 12.06], [0.67, 4.38, 12.35], [-0.84, 2.6, 14.62], [0.67, 0.37, 14.46], [0.67, 4.08, 16.36], [0.67, 1.49, 16.76], [-0.68, 2.98, 18.44], [2.03, 0.36, 18.75], [0.67, 1.85, 20.47], [-0.68, 4.1, 20.82], [2.02, 0.73, 22.51], [0.68, 2.98, 22.86], [-0.68, 4.47, 24.58], [2.03, 1.85, 24.9], [0.68, 3.34, 26.59], [3.38, 3.35, 2.27], [4.73, 1.86, 3.96], [2.03, 4.48, 4.29], [3.38, 2.99, 6.0], [4.73, 0.75, 6.34], [2.03, 4.12, 8.05], [3.37, 1.88, 8.39], [4.72, 0.39, 10.11], [2.03, 3.02, 10.42], [3.37, 1.51, 12.16], [3.37, 4.1, 12.53], [2.19, 2.6, 14.62], [3.4, 0.36, 14.45], [3.38, 4.08, 16.37], [3.38, 1.49, 16.74], [2.02, 2.98, 18.44], [4.74, 0.36, 18.77], [3.38, 1.85, 20.47], [2.02, 4.1, 20.82], [4.73, 0.73, 22.52], [3.38, 2.98, 22.86], [2.03, 4.47, 24.58], [4.73, 1.85, 24.9], [3.38, 3.34, 26.59], [6.08, 3.35, 2.27], [7.44, 1.86, 3.96], [4.73, 4.48, 4.28], [6.08, 3.0, 6.0], [7.43, 0.75, 6.35], [4.72, 4.13, 8.04], [6.07, 1.89, 8.39], [7.43, 0.41, 10.03], [4.71, 3.0, 10.44], [6.04, 1.57, 12.15], [6.06, 4.08, 12.55], [4.74, 2.61, 14.44], [6.08, 0.39, 14.43], [6.08, 4.07, 16.34], [6.08, 1.49, 16.73], [4.72, 2.98, 18.43], [7.43, 0.36, 18.75], [6.08, 1.86, 20.47], [4.73, 4.1, 20.82], [7.43, 0.74, 22.52], [6.08, 2.98, 22.86], [4.73, 4.47, 24.58], [7.44, 1.85, 24.9], [6.08, 3.34, 26.59], [8.79, 3.35, 2.27], [10.14, 1.86, 3.96], [7.44, 4.48, 4.29], [8.79, 3.0, 6.0], [10.14, 0.75, 6.34], [7.44, 4.12, 8.05], [8.8, 1.89, 8.39], [10.15, 0.39, 10.11], [7.43, 3.0, 10.43], [8.83, 1.56, 12.15], [8.8, 4.08, 12.55], [7.43, 2.64, 14.46], [8.78, 0.39, 14.43], [8.78, 4.07, 16.34], [8.78, 1.49, 16.73], [7.43, 2.98, 18.43], [10.13, 0.36, 18.77], [8.78, 1.86, 20.47], [7.43, 4.1, 20.82], [10.14, 0.73, 22.52], [8.79, 2.98, 22.86], [7.44, 4.47, 24.58], [10.14, 1.85, 24.9], [8.79, 3.34, 26.59], [11.49, 3.35, 2.27], [12.84, 1.86, 3.97], [10.14, 4.48, 4.29], [11.49, 2.99, 6.0], [12.84, 0.75, 6.35], [10.14, 4.13, 8.04], [11.49, 1.88, 8.39], [12.82, 0.38, 10.11], [10.15, 3.0, 10.44], [11.5, 1.51, 12.16], [11.49, 4.1, 12.53], [10.12, 2.61, 14.44], [11.46, 0.36, 14.45], [11.48, 4.08, 16.37], [11.49, 1.49, 16.74], [10.14, 2.98, 18.43], [12.84, 0.36, 18.75], [11.49, 1.85, 20.47], [10.14, 4.1, 20.82], [12.84, 0.73, 22.51], [11.49, 2.98, 22.86], [10.14, 4.47, 24.58], [12.84, 1.85, 24.9], [11.49, 3.34, 26.59], [0.67, 2.77, 13.4]], "top_of_the_easiest_route_A": [[2.03, 2.2, 0.0], [0.68, 4.43, 0.0], [0.68, 0.77, 1.88], [0.68, 0.77, 26.98], [4.73, 2.2, 0.0], [3.38, 4.43, 0.0], [3.38, 0.77, 1.88], [3.38, 0.77, 26.98], [7.44, 2.2, 0.0], [6.08, 4.43, 0.0], [6.08, 0.77, 1.88], [6.08, 0.77, 26.98], [10.14, 2.2, 0.0], [8.79, 4.43, 0.0], [8.79, 0.77, 1.88], [8.79, 0.77, 26.98], [12.84, 2.2, 0.0], [11.49, 4.43, 0.0], [11.49, 0.77, 1.88], [11.49, 0.77, 26.98], [0.67, 3.34, 2.27], [2.02, 1.85, 3.96], [-0.68, 4.47, 4.28], [0.66, 2.98, 6.0], [2.02, 0.74, 6.34], [-0.69, 4.11, 8.04], [0.66, 1.87, 8.39], [2.02, 0.35, 10.09], [-0.7, 3.0, 10.41], [0.64, 1.3, 12.03], [0.66, 4.31, 12.37], [-0.69, 2.63, 14.55], [0.68, 0.38, 14.45], [0.66, 4.13, 16.41], [0.69, 1.5, 16.77], [-0.66, 3.0, 18.45], [2.04, 0.37, 18.77], [0.69, 1.87, 20.48], [-0.66, 4.11, 20.83], [2.04, 0.74, 22.52], [0.68, 2.99, 22.87], [-0.67, 4.47, 24.58], [2.03, 1.86, 24.9], [0.68, 3.34, 26.59], [3.38, 3.34, 2.27], [4.73, 1.85, 3.96], [2.02, 4.47, 4.28], [3.37, 2.98, 5.99], [4.72, 0.74, 6.34], [2.02, 4.11, 8.04], [3.36, 1.87, 8.38], [4.71, 0.38, 10.12], [2.0, 3.0, 10.38], [3.38, 1.47, 12.09], [3.38, 4.13, 12.52], [2.07, 2.64, 14.89], [3.39, 0.4, 14.44], [3.43, 4.12, 16.41], [3.42, 1.49, 16.76], [2.04, 3.0, 18.45], [4.76, 0.37, 18.78], [3.39, 1.86, 20.48], [2.04, 4.12, 20.82], [4.74, 0.74, 22.52], [3.39, 2.99, 22.86], [2.03, 4.47, 24.58], [4.74, 1.86, 24.9], [3.38, 3.34, 26.59], [6.08, 3.34, 2.27], [7.43, 1.86, 3.96], [4.72, 4.47, 4.28], [6.07, 2.98, 5.99], [7.42, 0.74, 6.34], [4.71, 4.11, 8.03], [6.06, 1.87, 8.38], [7.41, 0.4, 10.06], [4.71, 2.99, 10.41], [6.01, 1.56, 12.16], [6.05, 4.07, 12.54], [4.74, 2.64, 14.48], [6.1, 0.4, 14.44], [6.1, 4.1, 16.34], [6.09, 1.52, 16.73], [4.75, 3.0, 18.45], [7.45, 0.39, 18.77], [6.1, 1.87, 20.48], [4.74, 4.11, 20.83], [7.44, 0.75, 22.52], [6.09, 2.99, 22.87], [4.74, 4.47, 24.58], [7.44, 1.86, 24.9], [6.09, 3.34, 26.59], [8.78, 3.34, 2.27], [10.13, 1.86, 3.96], [7.43, 4.47, 4.28], [8.78, 2.99, 6.0], [10.12, 0.74, 6.34], [7.42, 4.11, 8.04], [8.78, 1.87, 8.39], [10.13, 0.38, 10.1], [7.42, 2.99, 10.43], [8.8, 1.54, 12.15], [8.81, 4.06, 12.56], [7.44, 2.63, 14.46], [8.79, 0.39, 14.44], [8.8, 4.09, 16.34], [8.81, 1.52, 16.73], [7.45, 3.0, 18.43], [10.15, 0.38, 18.77], [8.8, 1.88, 20.48], [7.45, 4.11, 20.82], [10.15, 0.74, 22.52], [8.8, 2.99, 22.87], [7.44, 4.47, 24.58], [10.14, 1.86, 24.9], [8.79, 3.34, 26.59], [11.49, 3.34, 2.27], [12.84, 1.86, 3.96], [10.13, 4.47, 4.28], [11.48, 2.98, 5.99], [12.83, 0.74, 6.34], [10.13, 4.11, 8.04], [11.48, 1.87, 8.38], [12.8, 0.36, 10.08], [10.14, 2.98, 10.44], [11.49, 1.49, 12.14], [11.5, 4.07, 12.55], [10.15, 2.63, 14.44], [11.49, 0.39, 14.44], [11.51, 4.1, 16.35], [11.53, 1.54, 16.71], [10.16, 3.0, 18.43], [12.85, 0.38, 18.77], [11.5, 1.87, 20.48], [10.15, 4.11, 20.82], [12.85, 0.74, 22.52], [11.5, 2.99, 22.87], [10.15, 4.47, 24.58], [12.85, 1.86, 24.9], [11.49, 3.34, 26.59], [1.36, 2.69, 13.13]]}, "run_times": ["search for forms and paths on the learned potential PET-MAD, 13 runs (96 to 141 atoms): 2 to 1,600 s each on 8 vCPUs (AMD EPYC, Intel Xeon).", "search for forms and paths on the learned potential PET-MAD (141 atoms): 1,491 s on 16 vCPUs (AMD EPYC).", "r²SCAN relaxations of forms, paths and saddles in the DFT code, 15 runs (140 to 141 atoms): 186 to 2,219 s each on 16 vCPUs (AMD EPYC, Intel Xeon).", "r²SCAN single point, with a search for lower electronic states, in the DFT code, 13 runs (97 to 141 atoms): 39 to 71 s each on one H100.", "PBEsol stresses of the perfect crystal, for its lattice, in the DFT code (2 atoms): 13 s on 16 vCPUs (AMD EPYC).", "PBEsol single point, with a search for lower electronic states, in the DFT code, 5 runs (140 to 141 atoms): 27 to 33 s each on one H100.", "RPBE stresses of the perfect crystal, for its lattice, in the DFT code (2 atoms): 13 s on 16 vCPUs (AMD EPYC).", "RPBE single point, with a search for lower electronic states, in the DFT code, 5 runs (140 to 141 atoms): 27 to 43 s each on one H100.", "r²SCAN relaxations of forms, paths and saddles in the DFT code, 4 runs (96 to 97 atoms): 68 to 627 s each on 8 vCPUs (AMD EPYC).", "r²SCAN single point, with a search for lower electronic states, in the DFT code, 2 runs (96 atoms): 357 s each on 16 vCPUs (AMD EPYC).", "PBEsol single point, with a search for lower electronic states, in the DFT code, 4 runs (96 to 97 atoms): 311 to 386 s each on 8 vCPUs (AMD EPYC).", "RPBE single point, with a search for lower electronic states, in the DFT code, 4 runs (96 to 97 atoms): 366 to 413 s each on 8 vCPUs (AMD EPYC).", "r²SCAN single point, with a search for lower electronic states, in the DFT code, 2 runs (97 atoms): 35 to 36 s each on one H200."]}